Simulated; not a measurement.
{"title": "Diffusion of Be through MoSi₂, as an interstitial", "series": ["Be in silicides, between the sites", "Guests in MoSi₂, between the sites"], "method": "Plane-wave PAW DFT in our DFT code, in a neutral periodic cell of the ideal crystal, of fixed size, at 0 K, with no zero-point energy or spin–orbit coupling. The learned potential PET-OMat-S 1.0 proposed starting structures, and gives none of the values. r²SCAN relaxed them with quicker settings: a 2×2×2 k-mesh, a smearing of 0.2 eV, coarser grids, larger cores for a host's late metals, and plane waves that fade out around 390 eV. r²SCAN's energies are single points at those structures, on a 5×5×5 mesh (interpolated from a coarser one) with that cutoff at 450 eV and a search for lower electronic and magnetic states, and are extrapolated from a smearing of 0.1 eV to none. PBEsol, RPBE and optB86b-vdW gave single points on the coarse mesh, with spin only where r²SCAN has moments and with those structures stretched to each one's own lattice, and take r²SCAN's correction for the mesh.", "search": "The potential found 7 forms and tried 25 paths between them. r²SCAN then made 9 relaxations, screened the saddles that could matter by single points, and made 4 climbing-image elastic bands, from bent starts. No saddle's vibrations were calculated. The search lets the guest push out a host atom that stays near, but adds no other defect to the ideal crystal. This is diffusion through the perfect lattice, while in a real film grain boundaries are often much faster.", "definitions": "The migration barrier is the highest saddle of the lowest path found on which the guest can travel without end, over the defect's lowest form. The highest saddle over the guest's own element is the solution energy plus the barrier. The guest comes from hexagonal close-packed Be. A relaxation volume is by how much the defect would swell the crystal at a fixed shape (which the bulk modulus also assumes), and directions are on the conventional cell's three axes.", "known_errors": "Interstitials' barriers in compounds haven't been checked against measurements. In tests, a final mesh 1.6 times as dense moved 9 barriers by 0.01 eV on average (0.4% of their size, and 0.03 eV at most), and 21 vacancies' formation energies by 0.03 eV on average (1.4% of their size, and 0.13 eV at most). Cells of twice the size moved 14 barriers by 0.09 eV on average (3.0% of their size, and 0.39 eV at most), and 12 vacancies' formation energies by 0.07 eV on average (2.3% of their size, and 0.29 eV at most). VASP in our DFT code's place moved 7 barriers by 0.01 eV on average (0.3% of their size, and 0.02 eV at most), and 4 vacancies' formation energies by 0.01 eV on average (0.3% of their size, and 0.02 eV at most). The search can miss a lower path or form. Of 53 routes that a test searched again, twice as hard and with other potentials, 4 ended with a saddle or a resting form over 0.1 eV lower, and 2 with one that much higher, by up to 23% of the barrier. ", "host": {"name": "MoSi₂", "structure": "tetragonal MoSi₂ type", "space_group": "I4/mmm (139)", "r²SCAN lattice constants, Å": [3.202, 3.202, 7.819], "r²SCAN bulk modulus, GPa": 219, "supercell": "192 sites, at least 15.01 Å from their images", "formation energy, eV per atom": {"r²SCAN": -0.47, "PBEsol": -0.6, "RPBE": -0.46, "optB86b-vdW": -0.46}, "r²SCAN mean Bader charges, e": {"Mo": 0.15, "Si": -0.08}, "r²SCAN chemical potentials, in eV from the pure elements'": {"Mo-rich": {"Mo": 0.0, "Si": -0.71}, "Si-rich": {"Mo": -1.41, "Si": 0.0}}}, "values": {"migration barrier, eV": {"r²SCAN": 3.13, "PBEsol": 2.96, "RPBE": 2.81, "optB86b-vdW": 2.84}, "solution energy, eV": {"r²SCAN": 1.99, "PBEsol": 2.04, "RPBE": 1.95, "optB86b-vdW": 1.92}, "highest saddle over the guest's own element, eV": {"r²SCAN": 5.12, "PBEsol": 5.0, "RPBE": 4.75, "optB86b-vdW": 4.76}, "directions": "That barrier is for travel within the (0 0 1) plane or any equivalent.", "migration barrier in all three dimensions, eV": {"r²SCAN": 3.15, "PBEsol": 2.98, "RPBE": 2.85, "optB86b-vdW": 2.88}, "agreement": "r²SCAN, PBEsol, RPBE and optB86b-vdW put the migration barrier from 2.81 to 3.13 eV, a spread of 10% of r²SCAN's value."}, "rates": {"about": "Each is log₁₀ of a rate in s⁻¹, as ν exp(−E/kT) with that functional's energy. ν is 18 THz, the frequency in a sine-shaped well of the limiting hop's r²SCAN height, length and mass. That leaves out the entropy and the number of equivalent hops, which can add two or more decades, and an error of 0.1 eV is 0.75 decades at 400 °C.", "one interstitial's passages over the highest saddle": {"100 °C": {"r²SCAN": -29.0, "PBEsol": -26.7, "RPBE": -24.6, "optB86b-vdW": -25.2}, "400 °C": {"r²SCAN": -10.2, "PBEsol": -8.9, "RPBE": -7.7, "optB86b-vdW": -8.0}, "800 °C": {"r²SCAN": -1.4, "PBEsol": -0.6, "RPBE": 0.1, "optB86b-vdW": -0.1}}}, "the lowest form, in r²SCAN": {"form": "The guest lies off the sites, 1.73 Å from the nearest.", "guest's nearest atoms' distances, Å": {"Si": [2.02, 2.02, 2.02, 2.02], "Mo": [2.5, 2.5, 2.5, 2.5]}, "guest's Bader charge, e": 1.35, "guest's Bader volume, Å³": 2.1, "guest's moment, μB": 0.0, "relaxation volume, Å³": 9.3, "atoms around the guest (x y z from it, Å)": "Si -1.88 0.00 -0.73; Si 0.00 -1.88 0.73; Si 0.00 1.88 0.73; Si 1.88 0.00 -0.73; Mo 0.00 -1.59 -1.92; Mo 0.00 1.59 -1.92; Mo 1.59 0.00 1.92; Mo -1.59 0.00 1.92"}, "the highest saddle, in r²SCAN": {"on a hop in which": "the guest moves 2.26 Å", "guest's nearest atoms' distances, Å": {"Si": [1.88, 1.93], "Mo": [2.13]}, "guest's Bader charge, e": 1.47, "guest's Bader volume, Å³": 2.0, "guest's moment, μB": 0.0, "relaxation volume, Å³": 13.4, "atoms around the guest (x y z from it, Å)": "Si 1.32 -1.32 0.28; Si -1.03 1.03 -1.25; Mo -0.89 0.89 1.73; Mo 0.81 -0.81 -2.24; Si 0.79 2.39 0.33; Si -2.39 -0.79 0.33; Si 2.42 0.82 -1.02; Si -0.82 -2.42 -1.02; Mo -0.74 -2.37 1.59; Mo 2.37 0.74 1.59; Si 0.80 -0.80 2.91; Mo -2.41 -0.80 -2.32; Mo 0.80 2.41 -2.32; Si -2.45 2.45 0.35"}, "path": {"about": "Energies here are r²SCAN's with the quicker settings, over form A, which is the lowest with the final ones. These hops can be repeated without end, and each round advances the guest by 2.26 Å along [1 -1 0] on average.", "forms": {"A": {"energy, eV": 0.0, "form": "The guest lies off the sites, 1.73 Å from the nearest."}}, "hops": [{"from": "A", "to": "A", "in which": "the guest moves 2.26 Å", "top, eV": 3.13}]}, "run_times": ["r²SCAN relaxation of the perfect supercell, in our DFT code (192 atoms): 129 s on 16 vCPUs (AMD EPYC).", "r²SCAN single points at the full cutoff, on the fine mesh with a search for lower electronic states, and on the coarse mesh, in our DFT code (192 atoms): 718 s on 32 vCPUs (AMD EPYC).", "single points in PBEsol, RPBE, optB86b-vdW, in our DFT code (192 atoms): 216 s on 8 vCPUs (AMD EPYC).", "relaxations of a reference crystal or molecule in each functional, in our DFT code, 8 runs (1 to 8 atoms): 5 to 59 s each on 8 vCPUs (AMD EPYC, Intel Xeon).", "a search for forms and paths with the learned potential PET-OMat-S 1.0, which only proposes structures (193 atoms): 2,611 s on 8 vCPUs (Intel Xeon).", "a stretch of the search for the lowest path, which is many r²SCAN relaxations and elastic bands, in our DFT code (193 atoms): 195 s on one H100.", "r²SCAN single points at the full cutoff, on the fine mesh with a search for lower electronic states, and on the coarse mesh, in our DFT code, 3 runs (193 atoms): 49 to 53 s each on one H100.", "single points in PBEsol, RPBE, optB86b-vdW, in our DFT code (193 atoms): 35 s on one H100."]}